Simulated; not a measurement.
{"formula": "ZnV2O2F8", "space_group": "P-1", "property": "phonon spectrum", "method": {"name": "harmonic phonons by finite displacements in r²SCAN+rVV10", "program": "The DFT code for the forces and phonopy 4.13 for the dynamical matrices, with our own scripts for the force constants, their interpolation and the sums", "known_error": "In our tests of r²SCAN on insulators without moments, the highest optical frequency at Γ, without any longitudinal shift, was typically 1.3% from the measured one (91 crystals) and the entropy at 298 K 1.2% (62), with nine in ten within about 6 and 4%, but one soft polar mode was 30% too low. Those tests had phonopy's usual interpolation, and not this one, which hasn't been tested against measurement. It's least sure for the softest sound waves, which it can make too stiff or too soft, and so for the displacements, above all in layers, chains or molecules."}, "notes": ["The force constants are from frozen waves at 8 distinct wavevectors, on a superlattice that is at least 10 Å across. One further wave was calculated apart, and the interpolation doesn't use it.", "The LO–TO splitting is from Born charges and ε∞ found by perturbation theory with r²SCAN.", "The optical frequencies at Γ are without the shift of the longitudinal modes.", "The sums over the modes are given whether or not the crystal survives to each temperature, and leave out anharmonicity and thermal expansion.", "An instability between the calculated wavevectors could be missed, as could a weak one to a uniform strain.", "The Debye temperature is that of a Debye spectrum with the same mean frequency, and can lie far from the usual one, which rests on the sound waves.", "Wavevectors q are in the reciprocal axes of the conventional cell.", "The remaining notes are on the crystal's structure and ground state.", "In our tests on thirteen oxides of pentavalent V, the gap in r²SCAN was from 13% narrower than the measured one to 30% wider, and more often wider."], "caution": "Some of these results are doubtful; see the notes after them.", "values": {"has_imaginary_modes": null, "highest_frequency_cm-1": 1143, "optical_frequencies_at_gamma_cm-1": [72, 106, 108, 119, 120, 125, 152, 163, 169, 186, 190, 203, 231, 235, 242, 260, 267, 290, 301, 334, 339, 350, 356, 357, 362, 390, 464, 493, 547, 574, 608, 628, 648, 656, 1107, 1130], "highest_longitudinal_frequency_at_gamma_cm-1": 1142, "frequencies_at_zone_boundary_cm-1": {"q = (0, 0, 1/2)": [19, 34, 48, 71, 104, 106, 115, 118, 133, 138, 169, 173, 181, 188, 202, 228, 236, 250, 262, 267, 292, 322, 331, 340, 344, 352, 366, 367, 396, 464, 494, 545, 576, 612, 626, 658, 665, 1131, 1142], "q = (1/2, 0, 1/2)": [37, 60, 82, 83, 94, 112, 122, 132, 151, 155, 168, 168, 176, 207, 221, 228, 234, 244, 264, 273, 282, 291, 332, 337, 347, 360, 367, 375, 380, 470, 493, 577, 589, 619, 646, 650, 708, 1122, 1124], "q = (1/2, 0, 0)": [44, 65, 77, 82, 97, 98, 128, 130, 151, 152, 165, 168, 180, 206, 218, 230, 243, 246, 261, 273, 282, 292, 332, 333, 348, 358, 362, 376, 383, 470, 493, 576, 588, 636, 636, 652, 728, 1107, 1126], "q = (0, 1/2, 1/2)": [44, 61, 84, 95, 107, 108, 124, 130, 144, 150, 167, 177, 198, 199, 225, 228, 240, 242, 244, 274, 291, 298, 331, 334, 345, 355, 364, 376, 383, 472, 504, 574, 585, 614, 641, 644, 708, 1119, 1126], "q = (0, 1/2, 0)": [49, 68, 83, 90, 105, 108, 124, 133, 144, 146, 165, 181, 198, 199, 227, 228, 236, 244, 251, 270, 290, 298, 328, 336, 340, 358, 363, 376, 384, 472, 503, 574, 584, 632, 637, 642, 726, 1112, 1124], "q = (1/2, 1/2, 1/2)": [51, 61, 92, 97, 117, 119, 127, 133, 148, 152, 165, 168, 185, 191, 216, 220, 235, 251, 268, 279, 282, 312, 315, 335, 343, 355, 361, 361, 387, 511, 544, 578, 584, 607, 630, 658, 661, 1116, 1122], "q = (1/2, 1/2, 0)": [64, 69, 83, 99, 114, 126, 128, 134, 147, 151, 163, 170, 186, 190, 217, 222, 233, 247, 268, 278, 281, 313, 315, 335, 344, 347, 358, 363, 393, 511, 541, 577, 588, 612, 622, 667, 670, 1113, 1121]}, "dispersion_cm-1": {"(ζ, 0, 0)": {"ζ = 0": [0, 0, 0, 72, 108, 108, 121, 123, 127, 152, 163, 171, 186, 195, 225, 231, 235, 247, 266, 267, 290, 305, 334, 340, 350, 357, 359, 362, 391, 464, 495, 547, 593, 628, 639, 656, 725, 1107, 1130], "ζ = 1/4*": [24, 42, 64, 84, 100, 108, 116, 130, 136, 154, 161, 168, 190, 198, 221, 229, 237, 244, 273, 279, 282, 287, 331, 339, 351, 358, 362, 369, 384, 470, 490, 568, 584, 632, 641, 651, 726, 1107, 1128], "ζ = 1/2": [44, 65, 77, 82, 97, 98, 128, 130, 151, 152, 165, 168, 180, 206, 218, 230, 243, 246, 261, 273, 282, 292, 332, 333, 348, 358, 362, 376, 383, 470, 493, 576, 588, 636, 636, 652, 728, 1107, 1126]}, "(0, ζ, 0)": {"ζ = 0": [0, 0, 0, 72, 108, 109, 120, 121, 132, 152, 163, 171, 186, 192, 224, 231, 235, 253, 260, 267, 293, 311, 334, 340, 350, 356, 357, 362, 390, 464, 494, 547, 602, 628, 638, 656, 720, 1109, 1130], "ζ = 1/4*": [31, 45, 73, 85, 101, 112, 124, 128, 136, 147, 161, 174, 185, 201, 223, 230, 238, 252, 255, 277, 288, 296, 331, 338, 348, 357, 362, 369, 384, 471, 494, 567, 589, 630, 637, 649, 723, 1110, 1127], "ζ = 1/2": [49, 68, 83, 90, 105, 108, 124, 133, 144, 146, 165, 181, 198, 199, 227, 228, 236, 244, 251, 270, 290, 298, 328, 336, 340, 358, 363, 376, 384, 472, 503, 574, 584, 632, 637, 642, 726, 1112, 1124]}, "(0, 0, ζ)": {"ζ = 0": [0, 0, 0, 72, 106, 108, 120, 121, 127, 152, 163, 171, 186, 190, 204, 231, 235, 242, 260, 267, 290, 329, 334, 339, 350, 357, 362, 362, 390, 464, 493, 547, 574, 610, 628, 656, 669, 1130, 1143], "ζ = 1/4*": [14, 23, 33, 72, 105, 107, 117, 120, 129, 147, 168, 170, 184, 189, 203, 230, 235, 246, 261, 267, 291, 325, 333, 340, 347, 354, 364, 365, 393, 464, 493, 546, 575, 611, 627, 657, 667, 1130, 1142], "ζ = 1/2": [19, 34, 48, 71, 104, 106, 115, 118, 133, 138, 169, 173, 181, 188, 202, 228, 236, 250, 262, 267, 292, 322, 331, 340, 344, 352, 366, 367, 396, 464, 494, 545, 576, 612, 626, 658, 665, 1131, 1142]}}, "density_of_states": {"bin_width_cm-1": 100, "percent_of_modes": [11, 24, 21, 19, 3, 6, 10, 1, 0, 0, 0, 5]}, "mean_frequency_cm-1": 340, "mean_frequency_by_element_cm-1": {"Zn": 182, "V": 393, "O": 447, "F": 320}, "debye_temperature_of_the_mean_frequency_K": 653, "widest_gap_cm-1": 376, "branch_groups": [{"branches": 29, "range_cm-1": [0, 396], "kinetic_energy_percent": {"F": 61, "O": 15, "V": 13, "Zn": 10}}, {"branches": 8, "range_cm-1": [464, 731], "kinetic_energy_percent": {"F": 78, "V": 21}}, {"branches": 2, "range_cm-1": [1107, 1143], "kinetic_energy_percent": {"O": 74, "V": 25}}], "zero_point_energy_meV_per_atom": 63.3, "vibrational_free_energy_meV_per_atom": {"50 K": 63, "100 K": 61, "200 K": 49, "298 K": 29, "600 K": -67, "1000 K": -251}, "vibrational_entropy_J_per_K_mol_atoms": {"50 K": 2.1, "100 K": 6.6, "200 K": 15.6, "298 K": 22.7, "600 K": 37.8, "1000 K": 49.9}, "isochoric_heat_capacity_J_per_K_mol_atoms": {"50 K": 3.9, "100 K": 9.5, "200 K": 16.3, "298 K": 19.6, "600 K": 23.1, "1000 K": 24.2}, "isochoric_specific_heat_at_298_K_J_per_g_K": 0.724, "mean_on_site_force_constant_N_per_m": {"Zn": 168, "V": 743, "O": 338, "F": 152}, "rms_displacement_along_one_axis_at_298_K_Å": null, "rms_displacement_along_one_axis_at_0_K_Å": null, "rms_displacement_by_axis_at_298_K_Å": null}, "structure": {"cell": {"a": 5.179, "b": 5.351, "c": 6.692, "alpha": 78.01, "beta": 80.04, "gamma": 74.88}, "sites": [["Zn", "1a", 0, 0, 0], ["V", "2i", 0.3657, 0.3536, 0.2285], ["O", "2i", 0.3658, 0.301, 0.4651], ["F", "2i", 0.1, 0.6567, 0.1935], ["F", "2i", 0.1221, 0.1752, 0.195], ["F", "2i", 0.3702, 0.9283, 0.8461], ["F", "2i", 0.3895, 0.4503, 0.8652]], "relaxed_in": "r²SCAN+rVV10", "starting_structure": "a guess, made by putting other elements into another crystal's structure, and relaxing or resizing it with learned potentials"}, "ground_state": {"method": "r²SCAN+rVV10", "program": "dft", "energy_above_hull_meV_per_atom": 0, "magnetic_order": "none"}, "notes_on_the_results": {"notes": ["For the interpolation, each force constant, apart from the dipoles' part, which is summed by Ewald's method, is shared among its pair's periodic images, with weights that fall as the seventh power of their distance, and the shares are then adjusted to meet Born and Huang's conditions of rotational invariance and zero stress. That leaves the modes at the superlattice's own wavevectors as they were calculated.", "Calculated apart, the lowest mode is 25 cm⁻¹ at q = (1/5, 1/5, 1/5), where the interpolation gives 24.", "The zone's boundary is listed only where a wave doubles the cell. The softest mode there has 42% of its kinetic energy on F, 29% on V and 21% on Zn, and moves the atoms mostly along a.", "A mode at Γ or on the zone's boundary is too soft, beside the calculation's noise, to be sure of its frequency or that it's real, so the displacements are unsettled and may be far off, and the sums at 50 to 200 K are less sure than the rest.", "The dispersion's lines are in the reciprocal axes of the conventional cell, and run from Γ up to the wave that doubles the primitive cell. A point with * is interpolated, which is least sure for the lowest branches, and can make a real mode imaginary, or an imaginary one real. At ζ = 0 the longitudinal modes have their shift for that direction.", "The remaining notes are on the crystal's structure and ground state.", "The crystal's relaxation moved far from the starting structure."]}, "run_times": {"this_property": ["r²SCAN+rVV10 single point, 44 runs (13 atoms): from 10 s (60 k-points) to 17 s (64 k-points) on 4 vCPUs (AMD EPYC), summing to 11 min.", "r²SCAN+rVV10 single point, 167 runs: from 8 s (26 atoms, 32 k-points) to 26 s (65 atoms, 12 k-points) on 16 vCPUs, summing to 33 min.", "r²SCAN DFPT permittivity and Born charges with their ground state (13 atoms, 60 k-points, further k-points of its own for the field's response): 17 s on 16 vCPUs (AMD EPYC).", "phonopy, phonon spectrum and thermal properties from given force constants (13 atoms): 7 s on 4 vCPUs (AMD EPYC).", "phonopy, phonon spectrum and thermal properties from given force constants (13 atoms): 28 s on 1 vCPU (Intel Xeon).", "phonopy, phonon density of states from given force constants (13 atoms): 11 s on 1 vCPU (Intel Xeon).", "phonopy, phonon dispersion from given force constants (13 atoms): 1 s on 1 vCPU (Intel Xeon).", "Together these used 9.8 vCPU-hours."]}}